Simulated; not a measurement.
{"title": "Diffusion of Cl through Ru₂Al₃, as an interstitial", "series": ["Cl in intermetallic compounds, between the sites", "Light impurities in Ru₂Al₃, between the sites"], "method": "Plane-wave PAW DFT in VASP 6.6.1, in a neutral periodic cell of the ideal crystal, of fixed size, with no spin–orbit coupling. The supercells have no spin, though PBEsol tested the guest's main structures for a moment. The learned potentials PET-MAD-S 1.6 and PET-OMat-S 1.0 proposed structures and shaped the optimiser's steps, and give none of the values. r²SCAN relaxed them with quicker settings: a coarse 2×2×2 k-mesh, a smearing of 0.2 eV, a cutoff of 400 eV, and softer PAW datasets, some with fewer semicore shells. Those also gave the guest's force constants, by central differences with the host held still. Its final energies are single points at 500 eV, with the recommended or harder datasets, on a 5×5×5 mesh in the coarse mesh's density (Harris's energy), extrapolated from a smearing of 0.1 eV to none. For those each structure was given any symmetry that it had within 0.1 Å, and stretched to those datasets' lattice, which was relaxed at 800 eV. r²SCAN+rVV10, PBEsol and RPBE gave single points at those structures on the coarse mesh, stretched to each one's own lattice (for r²SCAN+rVV10 only to first order, by the pressure), and take r²SCAN's correction for the mesh and its force constants. Each relaxed its own gases and elements.", "search": "Between them the potentials found 10 forms and tried 90 paths. r²SCAN's runs on those that could matter numbered 15 for single points, 1 for relaxations and 5 for searches for saddles. Each new saddle that converged was followed down to its ends. Twenty random cases were searched again, harder and from another seed but with the same potentials. They gave no path that was over 0.02 eV (1%) lower. The guest may push out a host atom that stays near, but the crystal has no other defect. In a real film, grain boundaries are often much faster than the lattice.", "definitions": "A migration barrier is the highest saddle of the lowest path found on which the guest can travel without end in those directions, over its lowest form. Directions are on the conventional cell's three axes. The diffusivity is a lone interstitial's, from harmonic transition-state theory for each hop found, summed over the crystal's network of them. It counts only the guest's own vibrations, and leaves out the host's, tunnelling, recrossing, expansion, melting and changes of phase. The theory fails where a barrier is under a few kT, and an error of 0.1 eV is 0.75 decades at 400 °C. The activation energy and D₀ are those of the tangent to ln D against 1/kT. The permeability is the interstitials' steady flux times a film's thickness, with 1 bar of each named gas on one side and no guest on the other. It assumes a dilute solution, surfaces in equilibrium with the gases, and that no compound of the guest forms, so under a reactive gas it's only a coefficient, to be scaled down to the guest's real activity. A relaxation volume is the defect's swelling of the crystal at a fixed shape: the rise in the cell's pressure times its volume, over the bulk modulus for an even scaling of the perfect crystal. A free crystal's can differ much where the crystal is anisotropic or its atoms shift under pressure, and a small one even in sign. The strain energy is roughly what the even swelling would release, and hasn't been taken off.", "known_errors": "We found no sound measurement for this sort of guest and host, so these values are unchecked. In tests, a still finer mesh moved barriers by up to 0.04 eV (3%) in eight cases, harder datasets at 600 eV by up to 0.01 eV (1%) in six, and a self-consistent density by as much in five. The fine mesh's own correction can be 0.2 eV (about 10%), so the path that the coarse one chose may not be quite the lowest. The cell's size wasn't tested. Relaxation volumes come from the coarse mesh, and were up to 12% off for five interstitials, and probably about 20% for copper's vacancy, though one doubtful test gave 50%. A hop that seemed to lie well under the highest had only one single point, which can miss its top.", "host": {"name": "Ru₂Al₃", "structure": "Os₂Al₃ type", "space_group": "I4/mmm (139)", "r²SCAN lattice constants, Å": [3.077, 3.077, 14.277], "r²SCAN bulk modulus, under a uniform stretch with no relaxation, GPa": 199, "supercell": "125 sites, about 13 Å or more from their images", "formation energy, eV per atom": {"r²SCAN": -0.78, "r²SCAN+rVV10": -0.76, "PBEsol": -0.67, "RPBE": -0.68}, "r²SCAN mean Bader charges, e": {"Ru": -2.85, "Al": 1.9}}, "traps": "In r²SCAN, the Al vacancy binds this guest by 4.56 eV. In r²SCAN, the Ru vacancy binds this guest by 3.02 eV. That vacancy isn't a plain one: with the guest a host atom takes another element's site. With vacancies in equilibrium, r²SCAN has at most about 10^-10 of the guests as interstitials at 400 °C. So a measured diffusivity would be that much lower, unless the guest moves faster with vacancies, which wasn't calculated. Such traps lower the effective diffusivity, but not the steady permeation by interstitials.", "values": {"migration barrier within the (0 0 1) plane, eV": {"static": {"r²SCAN": 1.76, "r²SCAN+rVV10": 1.78, "PBEsol": 1.64, "RPBE": 1.45}, "with zero-point energies": {"r²SCAN": 1.75, "r²SCAN+rVV10": 1.76, "PBEsol": 1.62, "RPBE": 1.43}}, "migration barrier in all three dimensions, eV": {"static": {"r²SCAN": 2.93, "r²SCAN+rVV10": 2.95, "PBEsol": 2.67, "RPBE": 2.48}, "with zero-point energies": {"r²SCAN": 2.92, "r²SCAN+rVV10": 2.94, "PBEsol": 2.66, "RPBE": 2.47}}, "agreement": "r²SCAN, r²SCAN+rVV10, PBEsol and RPBE put the lowest static barrier from 1.45 to 1.78 eV, a spread of 19% of r²SCAN's value.", "diffusivity in the fastest direction": {"direction, in r²SCAN at 400 °C": "within the (0 0 1) plane", "log₁₀ D, with D in m²/s": {"100 °C": {"r²SCAN": -30.0, "r²SCAN+rVV10": -30.2, "PBEsol": -28.2, "RPBE": -25.9}, "400 °C": {"r²SCAN": -19.5, "r²SCAN+rVV10": -19.6, "PBEsol": -18.4, "RPBE": -17.2}, "800 °C": {"r²SCAN": -14.6, "r²SCAN+rVV10": -14.6, "PBEsol": -13.9, "RPBE": -13.1}}, "activation energy at 400 °C, eV": {"r²SCAN": 1.76, "r²SCAN+rVV10": 1.77, "PBEsol": 1.62, "RPBE": 1.45}, "log₁₀ D₀ at 400 °C, with D₀ in m²/s": {"r²SCAN": -6.3, "r²SCAN+rVV10": -6.3, "PBEsol": -6.2, "RPBE": -6.3}}, "diffusivity in the slowest direction": {"direction, in r²SCAN at 400 °C": "along [0 0 1]", "log₁₀ D, with D in m²/s": {"100 °C": {"r²SCAN": -45.1, "r²SCAN+rVV10": -45.5, "PBEsol": -41.6, "RPBE": -39.0}, "400 °C": {"r²SCAN": -27.5, "r²SCAN+rVV10": -27.7, "PBEsol": -25.6, "RPBE": -24.1}, "800 °C": {"r²SCAN": -19.4, "r²SCAN+rVV10": -19.5, "PBEsol": -18.2, "RPBE": -17.3}}, "activation energy at 400 °C, eV": {"r²SCAN": 2.91, "r²SCAN+rVV10": 2.94, "PBEsol": 2.66, "RPBE": 2.46}, "log₁₀ D₀ at 400 °C, with D₀ in m²/s": {"r²SCAN": -5.7, "r²SCAN+rVV10": -5.7, "PBEsol": -5.7, "RPBE": -5.7}}, "log₁₀ of the permeability in the fastest direction, in atoms m⁻¹ s⁻¹": {"under Cl₂": {"100 °C": {"r²SCAN": -64.1, "r²SCAN+rVV10": -62.3, "PBEsol": -57.2, "RPBE": -62.8}, "400 °C": {"r²SCAN": -27.9, "r²SCAN+rVV10": -26.9, "PBEsol": -24.0, "RPBE": -27.1}, "800 °C": {"r²SCAN": -11.0, "r²SCAN+rVV10": -10.4, "PBEsol": -8.6, "RPBE": -10.6}}, "under HCl and H₂": {"100 °C": {"r²SCAN": -77.4, "r²SCAN+rVV10": -75.5, "PBEsol": -70.0, "RPBE": -75.2}, "400 °C": {"r²SCAN": -35.5, "r²SCAN+rVV10": -34.4, "PBEsol": -31.3, "RPBE": -34.2}, "800 °C": {"r²SCAN": -15.9, "r²SCAN+rVV10": -15.3, "PBEsol": -13.3, "RPBE": -15.2}}}}, "the lowest form, in r²SCAN": {"form": "The guest lies 1.54 Å from the nearest site, which is one of Al.", "guest's nearest atoms' distances, Å": {"Al": [2.17, 2.17], "Ru": [2.27, 2.27, 2.27, 2.27]}, "guest's Bader charge, e": -1.02, "guest's Bader volume, Å³": 13.9, "quanta of the guest's vibrations, meV": [43, 45, 48], "relaxation volume, Å³": 21.6, "strain energy of the fixed cell, eV": 0.17, "atoms around the guest (x y z from it, Å)": "Al 0.00 2.17 0.00; Al 0.00 -2.17 0.00; Ru -1.58 0.00 -1.63; Ru 1.58 0.00 -1.63; Ru -1.58 0.00 1.63; Ru 1.58 0.00 1.63; Al 0.00 1.63 -2.84; Al 0.00 -1.63 -2.84; Al 0.00 1.63 2.84; Al 0.00 -1.63 2.84; Al -3.10 1.60 0.00; Al 3.10 1.60 0.00; Al -3.10 -1.60 0.00; Al 3.10 -1.60 0.00"}, "the highest saddle for travel within the (0 0 1) plane, in r²SCAN": {"on a hop in which": "the guest moves 1.17 Å", "form": "The guest lies 1.34 Å from the nearest site, which is one of Ru. Site with no atom of its own within 0.7 Å: Ru (1.3 Å from the guest). An atom of Ru (2.2 Å from the guest) lies off the sites, or shares one.", "guest's nearest atoms' distances, Å": {"Al": [2.08, 2.19, 2.38, 2.38, 2.62], "Ru": [2.16]}, "guest's Bader charge, e": -1.34, "guest's Bader volume, Å³": 16.3, "quanta of the guest's vibrations across the path, meV": [36, 62], "relaxation volume, Å³": 24.5, "strain energy of the fixed cell, eV": 0.22, "atoms around the guest (x y z from it, Å)": "Al 0.25 0.25 -2.05; Ru 0.38 0.38 2.09; Al -1.55 -1.55 -0.03; Al 1.90 -1.42 0.03; Al -1.42 1.90 0.03; Al 1.85 1.85 0.07; Ru 0.23 -2.83 1.34; Ru -2.83 0.23 1.34; Al -2.86 0.23 -1.58; Al 0.23 -2.86 -1.58; Ru -1.36 -1.36 -2.86"}, "the highest saddle for travel in all three dimensions, in r²SCAN": {"on a hop in which": "the guest moves 1.72 Å", "form": "The guest lies 1.65 Å from the nearest site, which is one of Al.", "guest's nearest atoms' distances, Å": {"Al": [2.1, 2.19, 2.64, 2.65], "Ru": [2.12, 2.12]}, "guest's Bader charge, e": -1.14, "guest's Bader volume, Å³": 14.8, "quanta of the guest's vibrations across the path, meV": [48, 64], "relaxation volume, Å³": 25.8, "strain energy of the fixed cell, eV": 0.24, "atoms around the guest (x y z from it, Å)": "Al 0.00 -1.32 -1.64; Ru -1.99 0.68 0.25; Ru 1.99 0.68 0.25; Al 0.00 -1.34 1.72; Al 0.00 2.19 1.47; Al 0.00 2.26 -1.38; Ru -1.59 -2.54 0.20; Ru 1.59 -2.54 0.20; Ru -1.55 0.56 -2.80; Ru 1.55 0.56 -2.80; Al 1.62 0.59 2.99; Al -1.62 0.59 2.99"}, "path": {"about": "These hops can be repeated without end, with any steps between forms that differ by under 0.35 Å, which are taken to have no barrier and aren't listed. Energies here are r²SCAN's with the quicker settings, which can be 0.1 eV or more off, over form A, which is the lowest. A form with no energy wasn't fully relaxed in DFT, and its shape may be a learned potential's. A is in none of these hops, so the barrier includes their forms' height over it, and reaching them from A may cost more.", "forms": {"A": {"energy, eV": 0.0, "form": "The guest lies 1.54 Å from the nearest site, which is one of Al.", "guest's nearest atoms' distances, Å": {"Al": [2.17, 2.17], "Ru": [2.27, 2.27, 2.27, 2.27]}}, "B": {"energy, eV": null, "form": "The guest lies 1.42 Å from the nearest site, which is one of Ru.", "guest's nearest atoms' distances, Å": {"Ru": [2.09, 2.45], "Al": [2.16, 2.16, 2.21]}}}, "hops": [{"from": "B", "to": "B", "in which": "the guest moves 1.17 Å", "top, eV": 1.8}, {"from": "B", "to": "B", "in which": "the guest moves 1.44 Å", "top, eV": 1.86}]}, "run_times": ["a perfect crystal, relaxed in r²SCAN in VASP, 4 runs (1 to 5 atoms): 50 to 1,360 s each on 32 vCPUs (AMD EPYC).", "a perfect crystal, relaxed in PBEsol in VASP, 3 runs (1 to 5 atoms): 27 to 375 s each on 32 vCPUs (AMD EPYC).", "a perfect crystal, relaxed in RPBE in VASP, 3 runs (1 to 5 atoms): 27 to 685 s each on 32 vCPUs (AMD EPYC).", "a perfect crystal, relaxed in r²SCAN+rVV10 in VASP, 3 runs (1 to 5 atoms): 52 to 811 s each on 32 vCPUs (AMD EPYC, Intel Xeon).", "a reference gas, relaxed in r²SCAN in VASP, with its vibrations, 3 runs (2 atoms): 197 to 272 s each on 16 vCPUs (AMD EPYC).", "a reference gas, relaxed in PBEsol in VASP, with its vibrations, 3 runs (2 atoms): 118 to 195 s each on 16 vCPUs (AMD EPYC).", "a reference gas, relaxed in RPBE in VASP, with its vibrations, 3 runs (2 atoms): 90 to 118 s each on 16 vCPUs (AMD EPYC).", "a reference gas, relaxed in r²SCAN+rVV10 in VASP, with its vibrations, 3 runs (2 atoms): 550 to 918 s each on 16 vCPUs (AMD EPYC).", "single points in r²SCAN and r²SCAN+rVV10 in VASP, with Bader charges by critic2, and r²SCAN's levels on the fine mesh, 6 runs (125 to 126 atoms): 3,162 to 10,440 s each on 32 vCPUs (AMD EPYC).", "a PBEsol single point in VASP, on the coarse mesh, 6 runs (125 to 126 atoms): 688 to 933 s each on 16 vCPUs (AMD EPYC, Intel Xeon).", "a RPBE single point in VASP, on the coarse mesh, 6 runs (125 to 126 atoms): 775 to 1,156 s each on 16 vCPUs (AMD EPYC).", "a search for forms and paths with the learned potential PET-MAD-S 1.6, which only proposes structures (126 atoms): 1,111 s on 8 vCPUs (AMD EPYC).", "a search for forms and paths with the learned potential PET-OMat-S 1.0, which only proposes structures (126 atoms): 1,126 s on 8 vCPUs (AMD EPYC).", "the choice of the next runs, with any further paths from the learned potential PET-MAD-S 1.6, 5 runs: 1 to 3 s each on 4 vCPUs (AMD EPYC, Intel Xeon).", "a r²SCAN single point in VASP, to screen a proposed structure, 15 runs (126 atoms): 507 to 1,435 s each on 16 vCPUs (AMD EPYC, Intel Xeon).", "a r²SCAN relaxation in VASP, with the guest's force constants (126 atoms): 2,177 s on 32 vCPUs (Intel Xeon).", "a r²SCAN search for a saddle in VASP, with the guest's force constants and a descent to its ends, 5 runs (126 atoms): 1,374 to 5,706 s each on 32 vCPUs (AMD EPYC, Intel Xeon).", "PBEsol single points in VASP, with and without spin, 2 runs (126 atoms): 1,219 to 1,912 s each on 16 vCPUs (AMD EPYC)."]}